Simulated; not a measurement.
{"material": "amorphous Si₈₅La₁₅ oxide", "family": "silicate, aluminate and oxynitride glasses", "design": {"Al": 0, "Mg": 0, "Sr": 0, "La": 15, "Y": 0, "Sc": 0, "Ta": 0, "Ti": 0, "nitrogen": 0}, "nominal_atomic_percent": {"Si": 29.06, "La": 5.13, "O": 65.81}, "method": "One small cell of this glass, which a learned potential quenched from the melt. r²SCAN in the DFT code relaxed the atoms without spin, in a cell whose volume the potential had set, and HSE06 was run on the result. A gap lies between a cell's highest filled and lowest empty levels at Γ, so tail and defect states count. The formation energy is from the elements' crystals and O₂ and N₂ molecules, with no correction. The quench is many orders of magnitude faster than any real melt's, and the glass has no hydrogen or pores, so a deposited film may be denser or lighter. This composition may crystallise or unmix when it is really melted.", "check_against_measurements": "None of these values has been checked against measurements.", "atoms_in_the_cell": {"La": 4, "O": 52, "Si": 23}, "shows_crystalline_order": false, "formation_energy_ev_per_atom": -3.056, "r2scan_gap_ev": 4.57, "hse06_gap_ev": 5.839, "relaxation": {"converged": true, "steps": 9, "energy_change_ev": -0.11, "largest_force_left_ev_per_angstrom": 0.046}, "structure_from_the_learned_potential": {"cubic_cell_side_angstrom": 10.651, "positions_angstrom": {"La": [[10.155, 2.024, 6.994], [9.629, 6.176, 1.284], [9.868, 6.033, 4.924], [0.11, 9.374, 9.706]], "O": [[9.716, 1.988, 0.154], [8.816, 7.29, 6.455], [6.717, 1.346, 3.436], [2.737, 6.733, 2.361], [6.524, 1.128, 8.367], [5.367, 10.317, 6.463], [0.566, 5.119, 2.648], [3.885, 4.141, 0.553], [3.73, 6.692, 6.246], [1.109, 7.697, 8.658], [0.707, 0.86, 4.974], [8.065, 5.778, 3.264], [9.499, 4.324, 6.7], [5.128, 0.117, 10.343], [5.65, 6.054, 4.437], [1.382, 5.625, 7.151], [6.167, 7.368, 6.623], [4.49, 2.012, 6.92], [10.148, 5.573, 9.011], [9.93, 10.272, 3.208], [0.34, 10.455, 7.332], [1.987, 5.331, 9.744], [8.485, 4.325, 0.656], [0.399, 1.889, 2.437], [5.742, 4.512, 2.384], [3.346, 3.263, 8.874], [8.689, 3.323, 8.874], [4.538, 2.142, 2.201], [0.515, 8.907, 5.145], [9.131, 1.96, 4.393], [1.835, 5.723, 4.702], [3.366, 4.143, 6.296], [0.987, 7.832, 0.679], [7.621, 5.692, 8.132], [1.68, 2.32, 7.122], [3.519, 8.82, 0.878], [5.404, 10.204, 2.135], [8.825, 8.089, 0.135], [7.732, 10.323, 10.168], [7.069, 2.13, 0.024], [7.101, 1.668, 6.028], [1.523, 3.001, 0.248], [6.088, 8.402, 0.282], [7.463, 8.298, 8.589], [10.076, 7.63, 3.199], [1.06, 0.371, 0.263], [4.646, 8.537, 4.746], [2.737, 10.018, 6.027], [3.148, 4.224, 3.034], [7.102, 3.766, 4.516], [4.281, 0.503, 4.235], [1.69, 9.121, 2.824]], "Si": [[2.238, 8.118, 1.63], [0.224, 8.964, 3.525], [4.218, 9.982, 5.356], [2.632, 5.546, 6.118], [8.464, 2.973, 10.503], [7.491, 8.696, 10.152], [10.371, 1.11, 3.666], [5.085, 7.149, 5.473], [1.136, 10.186, 5.95], [1.042, 6.12, 8.676], [6.561, 0.788, 9.923], [3.17, 2.875, 7.305], [7.545, 7.19, 7.41], [2.07, 5.429, 3.081], [4.973, 9.51, 0.749], [0.564, 1.792, 0.786], [5.21, 0.904, 2.976], [4.353, 3.751, 2.046], [5.823, 1.137, 6.939], [7.484, 2.21, 4.541], [2.667, 3.908, 10.178], [8.963, 4.79, 8.161], [6.661, 5.075, 3.602]]}}, "structure_relaxed_by_dft": {"cubic_cell_side_angstrom": 10.651, "positions_angstrom": {"La": [[10.176, 2.04, 7.039], [9.656, 6.184, 1.257], [9.803, 6.051, 4.914], [0.158, 9.361, 9.757]], "O": [[9.755, 1.907, 0.106], [8.769, 7.256, 6.475], [6.694, 1.418, 3.392], [2.75, 6.742, 2.403], [6.531, 1.159, 8.349], [5.367, 10.319, 6.486], [0.599, 5.088, 2.562], [3.861, 4.167, 0.567], [3.674, 6.689, 6.186], [1.111, 7.69, 8.636], [0.675, 0.898, 5.002], [8.027, 5.847, 3.223], [9.492, 4.315, 6.694], [5.167, 0.103, 10.337], [5.604, 6.055, 4.382], [1.385, 5.592, 7.17], [6.123, 7.274, 6.617], [4.447, 1.998, 6.94], [10.139, 5.572, 8.991], [9.969, 10.279, 3.199], [0.366, 10.469, 7.356], [1.941, 5.34, 9.777], [8.556, 4.26, 0.694], [0.361, 1.924, 2.445], [5.761, 4.468, 2.36], [3.349, 3.319, 8.878], [8.733, 3.304, 8.878], [4.485, 2.142, 2.186], [0.52, 8.941, 5.154], [9.097, 1.953, 4.387], [1.772, 5.688, 4.696], [3.354, 4.135, 6.274], [1.015, 7.832, 0.708], [7.607, 5.647, 8.162], [1.671, 2.348, 7.183], [3.55, 8.809, 0.889], [5.395, 10.22, 2.15], [8.862, 8.081, 0.069], [7.758, 10.302, 10.081], [7.114, 2.095, 0.018], [7.034, 1.708, 5.988], [1.515, 2.99, 0.242], [6.137, 8.419, 0.33], [7.369, 8.245, 8.588], [10.128, 7.63, 3.204], [1.138, 0.346, 0.352], [4.656, 8.553, 4.764], [2.741, 10.064, 6.018], [3.174, 4.243, 3.066], [7.14, 3.822, 4.5], [4.314, 0.527, 4.264], [1.726, 9.13, 2.845]], "Si": [[2.268, 8.121, 1.661], [0.255, 8.968, 3.531], [4.227, 9.994, 5.369], [2.587, 5.527, 6.098], [8.512, 2.94, 10.509], [7.509, 8.678, 10.132], [10.36, 1.119, 3.673], [5.049, 7.128, 5.452], [1.133, 10.208, 5.965], [1.027, 6.122, 8.675], [6.59, 0.774, 9.9], [3.165, 2.908, 7.324], [7.496, 7.127, 7.43], [2.064, 5.426, 3.078], [4.996, 9.509, 0.759], [0.591, 1.764, 0.801], [5.199, 0.93, 2.975], [4.341, 3.76, 2.048], [5.806, 1.155, 6.931], [7.463, 2.25, 4.52], [2.64, 3.929, 10.191], [8.965, 4.776, 8.157], [6.65, 5.1, 3.563]]}}, "run_times": ["a learned potential's quench at 7 K/ps in LAMMPS, 4 melts to a run, 4 runs (398 to 400 atoms): 3,167 to 3,330 s each on 4 vCPUs (Intel Xeon).", "a learned potential's quench of 6 small cells in LAMMPS (79 atoms): 201 s on 4 vCPUs (AMD EPYC).", "r²SCAN relaxation, 6 runs (79 atoms): 29 to 82 s each on 16 vCPUs (AMD EPYC, Intel Xeon).", "r²SCAN single point, 6 runs (79 atoms): 8 to 13 s each on 16 vCPUs (AMD EPYC, Intel Xeon).", "HSE06 single point, 6 runs (79 atoms): 14 to 35 s each on 16 vCPUs (AMD EPYC, Intel Xeon)."]}